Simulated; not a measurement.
{"formula": "Sr(PF6)F", "space_group": "P-1", "property": "effective masses", "method": {"name": "r²SCAN without spin–orbit coupling or phonons, as the bare bands' conductivity masses, averaged over each edge's carriers at 300 K", "program": "The DFT code and BoltzTraP2 26.3.1", "known_error": "We have no test on bands as narrow as its holes', whose masses depend strongly on the functional, and whose real carriers often hop as small polarons, while in our tests the electrons' masses of 12 semiconductors were 8% off HSE06's."}, "notes": ["A carrier's mass is the harmonic mean over directions.", "The distance to the next band is the least at one k-point, among the states within 0.1 eV of the edge.", "Values are capped at 50 mₑ. A heavier mass is only rough, and the interpolation's noise can make it far too light.", "Coordinates of k are in the reciprocal axes of the conventional cell.", "The remaining notes are on the crystal's structure and ground state.", "The gap of a halide in r²SCAN is typically 25 to 35% too narrow, by our tests."], "caution": "The crystal's structure or ground state is in some doubt; see the notes after the results.", "structure": {"cell": {"a": 4.607, "b": 7.026, "c": 7.57, "alpha": 104.43, "beta": 85.76, "gamma": 98.12}, "sites": [["Sr", "2i", 0.2377, 0.3163, 0.3312], ["P", "2i", 0.3371, 0.1857, 0.8135], ["F", "2i", 0.1187, -0.0138, 0.8257], ["F", "2i", 0.2, 0.1795, 0.6202], ["F", "2i", 0.0979, 0.319, 0.9214], ["F", "2i", 0.2556, 0.6031, 0.5882], ["F", "2i", 0.441, 0.619, 0.2031], ["F", "2i", 0.5268, 0.8084, 0.9934], ["F", "2i", 0.4216, -0.0483, 0.2928]], "relaxed_in": "r²SCAN", "starting_structure": "a guess, made by putting other elements into another crystal's structure, and relaxing or resizing it with learned potentials"}, "values": {"electron_mass_mₑ": 0.62, "electron_masses_by_direction_mₑ": {"at 36° from b": 0.55, "at 36° from the normal to the ab plane": 0.63, "at 6° from the normal to the bc plane": 0.69}, "electron_density_of_states_mass_mₑ": 0.61, "effective_density_of_conduction_states_at_300_K_per_cm3": 1.2e+19, "conduction_bottom_at": "Γ", "distance_to_the_next_conduction_band_eV": 1.54, "hole_mass_mₑ": 3.2, "hole_masses_by_direction_mₑ": {"along a": 1.1, "at 15° from the normal to the ab plane": "over 50", "at 17° from b": "over 50"}, "hole_density_of_states_mass_mₑ": 11, "effective_density_of_valence_states_at_300_K_per_cm3": 8.9e+20, "valence_top_at": "zone-boundary point k = (0, 0, 0.5)", "distance_to_the_next_valence_band_eV": 0.05}, "ground_state": {"method": "r²SCAN", "program": "dft", "energy_above_hull_meV_per_atom": 0, "magnetic_order": "none"}, "notes_on_the_results": {"notes": ["The valence band comes within 0.02 eV of its top at Γ too.", "Holes, whose edge lies at the zone-boundary point k = (0, 0, 0.5): 1.06 mₑ along a, over 3200 at 15° from the normal to the ab plane and over 3200 at 17° from b, with a harmonic mean of 3.19. Their band comes within 0.02 eV of that edge at Γ, where the gap counts as direct. Their density-of-states mass, with all bands and valleys, is 10.8 mₑ. At the edge's own wavevector, the next band lies 0.12 eV lower. Among the states within 0.1 eV of the edge, that vertical distance falls to about 0.05 eV.", "The remaining notes are on the crystal's structure and ground state.", "The crystal's relaxation moved far from the starting structure."]}, "run_times": {"this_property": ["r²SCAN single point with band energies, 5 runs (18 atoms, 45 k-points): from 8 s (bands at 122 k-points) to 19 s (bands at 320 k-points) on 16 vCPUs, summing to 56 s.", "r²SCAN single point with band energies (18 atoms, 45 k-points, bands at 1 k-point): 11 s on 4 vCPUs (AMD EPYC).", "BoltzTraP2, band interpolation and Boltzmann transport (18 atoms, 5 bands, 654 irreducible k-points): 9 s on 4 vCPUs (AMD EPYC).", "Together these used 16 vCPU-minutes."]}}